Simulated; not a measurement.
{"reaction": "HfCp2Cl2 + Si(NH2)4 → Hf(NH2)Cp2Cl + SiCl(NH2)3", "site": "Si(NH2)4 stands for an amino group. The surface is silicon nitride.", "what": "Exchange. It breaks Hf–Cl and Si–N, and makes Hf–N and Si–Cl.", "abbreviations": {"Cp": "cyclopentadienyl, C5H5"}, "about": "In area-selective deposition, unwanted growth often starts at a few sites or flaws of the surface that should stay bare. This is one first reaction at such a site, of a precursor, a fragment of one, an inhibitor, a co-reactant or a by-product. The second reactant is a small molecule that stands for one site of a surface, and its other groups only cap the bonds that would go on into the solid. It's free in the gas, so it lacks the solid's stiffness, crowding and neighbouring sites, and a cap that bends round and binds can set a value or a trend. Each molecule is taken as a monomer, though some dimerise, as many of Al's do. The entropies and rates are those of two free molecules, so they don't give a chance of sticking to a surface. The reaction was listed by rule, so the same pair may react faster in another way, and its molecules may never have been made. A complex may be held by a cap, and needn't be the lowest. Formulas show which atoms were joined at the start, and no multiple bonds.", "method": {"program": "PySCF 2.15.1, in Gaussian basis sets with density fitting. Elements beyond Kr have scalar-relativistic core potentials, and lighter ones no relativity.", "search": "The learned potential OrbMol-v2 searched each molecule's shapes, conformers and spins. It sought the path from random guesses with the bonds half made, and by drawing the free molecules together, and followed each saddle down on both sides. Isomers of one complex are taken to interconvert freely.", "structures": "The lowest few forms of each molecule and the lowest path's saddles were relaxed in ωB97X-D3(BJ), in def2-TZVP with def2-SVP on C and H. So were that path's intermediates, and the reactants' complex and the deepest one where the potential binds them by over 34 kJ/mol, in one whole spin. That functional also gave the harmonic vibrations (by finite differences), the dipoles, the Mayer bond orders and the Hirshfeld charges, whose free atoms are spherical, spin-restricted Hartree–Fock ones.", "energies": "Single points on those structures in def2-TZVPD, with no counterpoise correction. ωB97M-V is the main method, and each molecule has the spin that is lowest in it. Open shells are unrestricted, and so is a singlet saddle, pair's complex or molecule with a partly filled d shell, where ωB97X-D3(BJ) finds that lower. Those states were tested for stability only in that functional, from which the others start. The d⁰ molecules of Cr, Ru and Os were tested too, unless a doubt says otherwise, but are taken as open shells only where all four functionals prefer that by 8 kJ/mol or more, since exact exchange favours it. Other singlet molecules are restricted and untested. r²SCAN has no exact exchange, and usually puts barriers too low. Spin–orbit coupling is left out, but for the levels of free O, OH and halogen atoms, which are from separate first-order PBE0 runs in our DFT code.", "thermal_terms": "Ideal gases at 1 bar, of rigid rotors with unscaled harmonic vibrations, each in one conformer. The entropy of modes under about 100 cm⁻¹ is damped by Grimme's formula. All the methods share these terms.", "rates": "Transition-state theory from the free reactants over each saddle, with Eckart's tunnelling. That is in series with their meeting, as hard spheres 5 Å across, and with the products' parting, by detailed balance with such a meeting (or for a single product, with its falling apart at kT/h). They're forward rates, in the limit of high pressure, with any complex in a steady state. An error of 10 kJ/mol changes one eightfold at 300 °C. The shared entropies' error can be tenfold too, and isn't in the spread.", "starts": "The second search also started from saddles that further searches had found on the potential, mostly by starting from the same molecule's at other sites."}, "known_errors": ["Against measurements on small molecules, ωB97M-V missed three of our five marks. Its reaction enthalpies are off by 7 kJ/mol on average (8%) in 27 cases with no transition metal, which passed, and by 20 (24%) in 14 with one, which missed. Its 16 rates of abstraction are off threefold on average, which passed. Its 12 other rates are off twentyfold, and their changes between like cases by 106%, which missed. The worst are its only two of transition metals: Ti(NMe2)4 with NH3 is ten million times too slow, for no known reason, and Fe(CO)4 with H2, which changes spin, 20,000 times too fast. Its 20 activation energies are off by 7 kJ/mol (42%), which missed. In that order CCSD(T), which lacks that Ti case, is off by 6%, 16%, elevenfold, eightfold and 21%. Four more cases have no calculated rate. Nearly all the rates are of silanes and germanes, and none is of Mo, W, Ru, Rh or Ir, nor of an exchange between centres, a silylation, an addition to an oxo or a transfer of O.", "In 47 random cases with a rate, most of them small, a separate search from other random starts gave one over ten times higher in 1 (2%), by 300,000 times, and over ten times lower in 2.", "DFT refines only the potential's lowest saddle for a stage, unless that fails. ", "No site's model was checked against a measurement on a surface. So a small difference between two sites may be chance."], "molecules": {"HfCp2Cl2": {"spin": "singlet", "reacting_bonds": ["Hf–Cl 2.41 Å, order 1.03"], "charges_e": ["Hf +0.51"], "dipole_D": 4.73, "symmetry_number": 2}, "Si(NH2)4": {"spin": "singlet", "reacting_bonds": ["Si–N 1.72 Å, order 1.18"], "charges_e": ["Si +0.46"], "dipole_D": 0.01, "symmetry_number": 4}, "Hf(NH2)Cp2Cl": {"spin": "singlet", "reacting_bonds": ["Hf–N 2.05 Å, order 1.17"], "charges_e": ["Hf +0.53"], "dipole_D": 3.68, "symmetry_number": 1}, "SiCl(NH2)3": {"spin": "singlet", "reacting_bonds": ["Si–Cl 2.07 Å, order 1.10"], "charges_e": ["Si +0.44"], "dipole_D": 2.49, "symmetry_number": 1}}, "reaction_enthalpy_at_298_K_kJ_mol": {"ωB97M-V": 53.2, "PW6B95-D3(BJ)": 54.7, "PBE0-D3(BJ)": 53.5, "r²SCAN-D4": 50.6, "range": "4.1 kJ/mol, 8% of their mean size", "signs": "agree"}, "of_which_zero_point_kJ_mol": -3.4, "reaction_entropy_at_298_K_J_mol_K": 25.3, "ωB97M-V_reaction_free_energy_at_1_bar_kJ_mol": {"100 °C": 43.7, "200 °C": 40.9, "300 °C": 38.2, "400 °C": 35.3}, "paths": [{"whole_spin": "singlet", "tries": 250, "path": "The lowest that one search found. A lower one may exist.", "another_search": "Those tries were in two searches, and the other's path is 0.2 powers of ten slower at 300 °C in ωB97M-V.", "stages": [{"saddle_between": "the reactants' complex and the products' complex, by descents in DFT", "imaginary_mode_cm-1": "98i", "enthalpy_over_the_free_reactants_at_298_K_kJ_mol": {"ωB97M-V": 79.5, "PW6B95-D3(BJ)": 79.8, "PBE0-D3(BJ)": 83.1, "r²SCAN-D4": 87.1, "range": "7.6 kJ/mol, 9% of their mean size", "signs": "agree"}, "of_which_zero_point_kJ_mol": 3.4, "entropy_at_298_K_J_mol_K": -181.3, "parting": ["Hf–Cl 3.71 Å, order 0.12", "Si–N 2.41 Å, order 0.29"], "forming": ["Hf–N 2.15 Å, order 0.87", "Si–Cl 2.12 Å, order 0.92"], "charge_on_the_first_reactants_atoms_e": 0.1, "structure_Å": "Hf 0.00 0.00 0.00; C 1.22 -1.70 -1.40; H 1.29 -1.53 -2.47; C 0.18 -2.38 -0.73; H -0.67 -2.86 -1.21; C 0.45 -2.34 0.67; H -0.16 -2.78 1.46; C 1.67 -1.66 0.86; H 2.13 -1.43 1.82; C 2.14 -1.24 -0.41; H 3.04 -0.66 -0.61; C -2.41 -0.67 -0.11; H -2.68 -1.63 -0.55; C -2.32 0.56 -0.79; H -2.46 0.72 -1.86; C -1.96 1.56 0.16; H -1.78 2.61 -0.07; C -1.84 0.94 1.42; H -1.54 1.42 2.36; C -2.10 -0.44 1.26; H -2.07 -1.19 2.05; Cl 0.24 -0.45 3.67; Cl 0.55 1.31 -1.97; N 3.24 0.56 2.87; H 3.47 0.59 1.89; H 3.94 0.14 3.45; Si 1.77 1.02 3.63; N 1.19 2.64 3.66; H 1.25 3.28 2.89; H 1.25 3.11 4.55; N 1.11 1.28 1.33; H 0.58 2.15 1.39; H 1.98 1.54 0.86; N 2.25 0.76 5.29; H 2.84 1.44 5.75; H 1.61 0.33 5.93"}], "lowest_complexes_found": [{"what": "the reactants' complex", "enthalpy_over_the_free_reactants_at_298_K_kJ_mol": {"ωB97M-V": -31.9, "PW6B95-D3(BJ)": -35.7, "PBE0-D3(BJ)": -29.1, "r²SCAN-D4": -21.2, "range": "14.5 kJ/mol, 49% of their mean size", "signs": "agree"}, "entropy_at_298_K_J_mol_K": -183.3, "parting": ["Hf–Cl 2.58 Å, order 0.84", "Si–N 1.80 Å, order 0.92"], "forming": ["Hf–N 2.38 Å, order 0.51", "Si–Cl 3.86 Å, order 0.00"], "charge_on_the_first_reactants_atoms_e": -0.12}]}], "rates": {"°C": [100, 200, 300, 400], "log10_rate_constant_cm3_per_molecule_and_s": {"ωB97M-V": [-27.1, -24.7, -23.0, -21.9], "PW6B95-D3(BJ)": [-27.1, -24.7, -23.1, -21.9], "PBE0-D3(BJ)": [-27.6, -25.1, -23.4, -22.2], "r²SCAN-D4": [-28.2, -25.5, -23.7, -22.5], "range": [1.1, 0.8, 0.7, 0.6]}, "ωB97M-V_log10_chance_per_collision": [-17.5, -15.1, -13.5, -12.4], "ωB97M-V_limited_at_300_°C_by": "a saddle", "ωB97M-V_tunnelling_factor_at_the_highest_saddle": [1.0, 1.0, 1.0, 1.0]}, "doubts": ["Some of these results are doubtful; see the notes after them."], "notes_on_the_results": {"doubts": ["On the potential the singlet saddle's descent towards the products stops in a strained form, about 20 kJ/mol over them. The way between the two wasn't sought, so the barrier may be higher."]}, "run_times": ["search over shapes, conformers and spins, with the learned potential OrbMol-v2, 3 runs (11 to 23 atoms): 35 to 182 s each on 4 vCPUs (AMD EPYC).", "ωB97X-D3(BJ) relaxations and vibrations, and single points in four functionals, in PySCF, 2 runs (23 to 25 atoms): 2,091 to 2,235 s each on 16 vCPUs (AMD EPYC, Intel Xeon).", "ωB97X-D3(BJ) relaxations and vibrations, and single points in four functionals, in PySCF, 2 runs (11 to 13 atoms): 249 to 255 s each on 8 vCPUs (AMD EPYC).", "search over shapes, conformers and spins, with the learned potential OrbMol-v2 (25 atoms): 201 s on 16 vCPUs (AMD EPYC).", "search for a reaction's path, with the learned potential OrbMol-v2, 2 runs (36 atoms): 1,791 to 3,847 s each on 16 vCPUs (AMD EPYC, Intel Xeon).", "ωB97X-D3(BJ) saddle search and vibrations, and single points in four functionals, in PySCF, 2 runs (36 atoms): 6,868 to 41,478 s each on 32 vCPUs (AMD EPYC).", "ωB97X-D3(BJ) relaxation of a complex, its vibrations, and single points in four functionals, in PySCF, 2 runs (36 atoms): 8,228 to 8,371 s each on 32 vCPUs (AMD EPYC, Intel Xeon)."]}